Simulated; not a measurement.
{"material": "Pm-3m Ba₃SnO(100) on Pnma Sb₂Se₃(100)", "family": "metals on semiconductors and insulators", "design": {"substrate": "Sb2Se3", "film": "Ba3SnO", "fit": 1}, "method": "One abrupt interface between two stoichiometric slabs in vacuum, at 0 K, with the film strained to the substrate. Indices are on the axes of each space group's standard setting. Each crystal was relaxed beforehand in r²SCAN+rVV10 in VASP. The learned potential PET-MAD ranked its faces and endings, and with D3 chose the arrangement, and but for magnetic metals and some other magnets set the film's thinning and inner displacements and each slab's far face, which DFT holds as they are. r²SCAN+rVV10 in our DFT code (PAW, 480 eV, dipole correction) relaxed up to 6 Å on each side of the interface, and the same atoms of each slab alone, for up to three pairs of endings. The values are those of the pair with the highest work of separation less the cost of its two cuts, which is the potential's less what the bare slabs gain in DFT. Band edges are those of the unstrained bulk crystals in HSE06, plus any spin–orbit shift from r²SCAN in VASP, lined up by the atoms' potentials in each slab's middle, and followed to the interface along any field there.", "check_against_measurements": {"summary": "The barriers were compared with published measurements on 249 pairs, whatever face was measured and with a pair's two barriers related by its measured gap, and were 0.45 eV off for electrons and 0.53 for holes (root mean square), with the largest misses on wide gaps. Their differences between two substrates under one metal beat predicting none, though for electrons only narrowly without the gaps of over 5 eV, but those between two metals on one substrate didn't: they were 0.44 eV off against 0.38, though 70% of those measured at 0.2 eV or more had the right sign. The works were compared with those of 62 pairs, mostly from liquid drops on ceramics or glass and then raised by 28% (the median by which the solid metals' calculated surface energies exceed their liquids' measured surface tensions), and were 0.76 J/m² too high on average, most of all on nitrides, SiC and diamond, and their differences were worse than predicting none (1.04 against 0.54 J/m²). The dipole is unchecked. Where two metals' barriers were calculated to differ by 0.65 eV or more, the measured difference was typically a third of that, so a ranking of metals is the calculation's, and may not hold in real contacts. The 25 electron barriers that were calculated at 0.6 eV or less, with 1.5 eV or more for holes, were 0.5 eV too low on average. About a fifth of the library was added after this comparison: most of its magnets, ordered alloys and semimetals, every crystal of over 24 atoms, and those with Pr, Nd or a noble gas. Eleven electron barriers with those metals, seven of them Cr's, were then 0.77 eV off, or 0.43 without Cr on BN, which was 2.2 eV too low. Three more were stopped unfinished.", "properties": {"electron barrier": {"bar": "missed, with an error in a change of substrate of 0.63 eV, against a bar of 0.40 and 1.31 for predicting no change", "least_change_taken_as_resolved": "0.65 eV"}, "hole barrier": {"bar": "missed, with an error in a change of substrate of 0.80 eV, against a bar of 0.40 and 1.71 for predicting no change", "least_change_taken_as_resolved": "0.8 eV"}}, "failed": {"a barrier's change between two metals on one substrate": "an error of 0.44 eV, against a bar of 0.40 and 0.38 for predicting no change", "work of separation": "an error in a change of 1.04 J/m², against a bar of 0.45 and 0.54 for predicting no change"}}, "known_limit": "Against measurements of liquid metals on crystals with a gap, this method's works of separation did worse than predicting no change. They are those of ideal, clean faces, and can be many times the measured ones, above all on diamond, SiC and nitrides.", "warnings": ["Nothing tests how far the two crystals would react in time, or whether this interface could be grown. Other faces, endings or oxygen contents can give very different values."], "caution": "Some of these results are doubtful; see the notes after them.", "substrate": {"formula": "Sb2Se3", "space_group": "Pnma", "lattice_lengths_A": [11.993, 3.991, 11.636], "face": "(100)", "cells_in_the_ending": 1, "outer_planes_before_relaxing": "Se, SbSe at 0.9 Å, SbSe at 2.0 Å, SbSe at 3.0 Å", "on_the_relaxed_bare_face": "each element's outermost atom lies at a depth of 0.0 Å for Se and 0.9 Å for Sb", "hse06_gap_eV": 1.34, "r2scan_rvv10_gap_without_spin_orbit_coupling_eV": 1.12, "spin_orbit_coupling_included": true, "bare_ionisation_energy_eV": 5.47, "bare_electron_affinity_eV": 4.13}, "film": {"formula": "Ba3SnO", "space_group": "Pm-3m", "lattice_lengths_A": [5.438, 5.438, 5.438], "face": "(100)", "cells_in_the_ending": 1, "outer_planes_before_relaxing": "Ba₂O, BaSn at 2.7 Å", "on_the_relaxed_bare_face": "each element's outermost atom lies at a depth of 0.0 Å for Ba, 0.3 Å for O and 2.7 Å for Sn", "note": "The lattice lengths are the unstrained crystal's, and the bare levels the strained film's.", "bare_work_function_eV": 2.63}, "fit": "3 cells of Ba₃SnO(100) on 2 of Sb₂Se₃(100), with [011] along [010], in 92.9 Å² and 125 atoms; the film is strained by +3.8% and +0.9% in the plane and −1.3% along its normal", "values": {"electron_barrier_eV": 0.07, "hole_barrier_eV": 1.27, "work_of_separation_J_per_m2": 1.52, "shortest_distance_across_A": 3.12, "interface_dipole_eV": -1.57}, "standard_errors": {"electron_barrier_eV": 0.2, "hole_barrier_eV": 0.2, "interface_dipole_eV": 0.2}, "definitions": {"electron_barrier_eV": "The substrate's conduction edge less the Fermi level.", "hole_barrier_eV": "The Fermi level less the substrate's valence edge.", "work_of_separation_J_per_m2": "The energy to part the interface into two relaxed slabs, with the film still strained.", "shortest_distance_across_A": "The shortest distance between an atom of the substrate and one of the film.", "interface_dipole_eV": "How far joining raises the film's levels against the substrate's, from where a common vacuum level puts them.", "standard_errors": "Rough allowances for tied endings, a field in a slab, charge in r²SCAN's bands or a semimetal's gap on the k-mesh. They aren't statistical, and leave out the method's own error."}, "search": ["the learned potential PET-MAD, with D3's dispersion, relaxed 32 placings of 2 pairs of endings, and has a work of separation of 1.17 J/m² for this one", "Sb₂Se₃ ends, before relaxing and in one cell of its face, in Se, SbSe at 0.9 Å, SbSe at 2.0 Å, SbSe at 3.0 Å", "Ba₃SnO ends, before relaxing and in one cell of its face, in Ba₂O, BaSn at 2.7 Å"], "other_endings": ["1 more pair of endings gave no result in DFT"], "bonding": "shortest distance across 3.12 Å (Ba–Se, the film's atom first); contacts within 1.17 times their covalent radii and 0.7 Å of both atoms' shortest: Ba–Se 19.4 per nm² at 3.12–3.80 Å, Ba–Sb 2.2 per nm² at 3.61–3.79 Å", "structure": {"cell_A": [[-7.983, 0.0, 0.0], [-3.991, -11.636, 0.0], [0.0, 0.0, 53.76]], "symbols": "Se Sb Se Se Sb Sb Se Se Sb Se Se Sb Se Se Sb Sb Se Se Sb Se Se Sb Se Se Sb Sb Se Se Sb Se Se Sb Se Se Sb Sb Se Se Sb Se Se Sb Se Se Sb Sb Se Se Sb Se Se Sb Se Se Sb Sb Se Se Sb Se Se Sb Se Se Sb Sb Se Se Sb Se Se Sb Se Se Sb Sb Se Se Sb Se Ba Sn Ba Ba O Ba Sn Ba Ba O Ba Sn Ba Ba O Ba Sn Ba Ba O Ba Sn Ba Ba O Ba Sn Ba Ba O Ba Sn Ba Ba O Ba Sn Ba Ba O Ba Sn Ba Ba O", "substrate_atoms": 80, "positions_from_the_learned_potential_A": [[-6.99, -9.42, 7.45], [-5.0, -11.11, 8.33], [-5.0, -6.36, 8.27], [-6.99, -1.55, 9.45], [-6.99, -7.59, 9.52], [-4.99, -3.76, 10.43], [-4.99, -10.14, 10.7], [-6.99, -5.22, 11.54], [-6.99, -0.42, 11.78], [-4.99, -2.25, 12.6], [-6.99, -8.07, 13.56], [-4.99, -6.26, 14.34], [-4.99, -11.0, 14.55], [-6.99, -4.33, 15.44], [-6.99, -9.64, 15.72], [-4.99, -2.0, 16.44], [-4.99, -7.3, 16.72], [-6.99, -0.63, 17.61], [-6.99, -5.38, 17.82], [-4.99, -3.57, 18.6], [-6.99, -9.39, 19.55], [-4.99, -11.2, 20.33], [-4.99, -6.45, 20.55], [-6.99, -1.49, 21.44], [-6.99, -7.81, 21.72], [-4.99, -3.82, 22.44], [-4.99, -10.15, 22.72], [-6.99, -5.18, 23.61], [-6.99, -0.44, 23.82], [-4.99, -2.25, 24.6], [-6.83, -8.09, 25.39], [-4.75, -6.33, 26.12], [-4.88, -10.95, 26.57], [-6.94, -4.44, 27.3], [-6.84, -9.34, 27.63], [-4.37, -1.33, 28.06], [-4.95, -7.41, 28.77], [-10.51, -11.21, 30.36], [-6.79, -5.39, 29.66], [-4.83, -3.7, 30.3], [-10.98, -9.42, 7.45], [-8.99, -11.11, 8.33], [-8.99, -6.36, 8.27], [-2.99, -1.55, 9.45], [-3.0, -7.59, 9.52], [-8.99, -3.76, 10.43], [-8.98, -10.14, 10.7], [-3.0, -5.22, 11.54], [-3.0, -0.42, 11.78], [-1.0, -2.25, 12.6], [-2.99, -8.07, 13.56], [-8.98, -6.26, 14.34], [-8.98, -11.0, 14.55], [-2.99, -4.33, 15.44], [-10.98, -9.64, 15.72], [-1.0, -2.0, 16.44], [-8.98, -7.3, 16.72], [-2.99, -0.63, 17.61], [-2.99, -5.38, 17.82], [-8.98, -3.57, 18.6], [-10.98, -9.39, 19.55], [-8.98, -11.2, 20.33], [-8.98, -6.45, 20.55], [-2.99, -1.49, 21.44], [-2.99, -7.81, 21.72], [-8.98, -3.82, 22.44], [-8.98, -10.15, 22.72], [-2.99, -5.18, 23.61], [-2.99, -0.44, 23.82], [-1.0, -2.25, 24.6], [-2.89, -8.16, 25.54], [-8.8, -6.19, 26.15], [-8.88, -10.85, 26.53], [-2.82, -4.55, 27.25], [-10.82, -9.53, 27.92], [-1.48, -1.43, 28.02], [-8.86, -7.48, 28.75], [-2.87, -0.09, 29.87], [-2.84, -5.5, 29.62], [-9.12, -3.77, 30.73], [-10.01, -7.82, 46.31], [-6.03, -7.83, 45.82], [-8.01, -5.88, 43.51], [-8.02, -9.76, 43.51], [-10.02, -7.83, 43.65], [-10.01, -7.82, 40.86], [-6.02, -7.82, 40.86], [-8.01, -5.88, 38.18], [-8.01, -9.76, 38.18], [-10.01, -7.82, 38.18], [-10.19, -8.1, 35.37], [-6.13, -7.88, 35.4], [-8.15, -5.63, 33.3], [-8.72, -9.18, 31.86], [-10.5, -7.9, 32.85], [-2.03, -0.07, 46.31], [-6.03, -0.07, 45.82], [-4.02, -9.76, 43.51], [-8.02, -2.01, 43.51], [-2.04, -0.07, 43.65], [-2.03, -0.06, 40.86], [-6.02, -0.06, 40.86], [-4.02, -9.76, 38.18], [-8.01, -2.0, 38.18], [-2.03, -0.06, 38.18], [-5.96, -11.59, 35.42], [-5.88, -0.02, 35.5], [-4.58, -9.71, 32.26], [-7.34, -1.82, 32.54], [-1.44, -0.31, 32.99], [-6.02, -3.95, 46.31], [-2.03, -3.95, 45.82], [-4.02, -2.0, 43.51], [-4.03, -5.88, 43.51], [-6.03, -3.95, 43.65], [-6.02, -3.94, 40.86], [-2.03, -3.94, 40.86], [-4.02, -2.0, 38.18], [-4.02, -5.88, 38.18], [-6.02, -3.94, 38.18], [-5.78, -3.63, 35.58], [-2.1, -3.92, 35.62], [-3.31, -1.82, 32.56], [-4.2, -5.79, 32.94], [-6.27, -4.17, 33.28]], "relaxed_positions_A": [[-6.99, -9.42, 7.45], [-5.0, -11.11, 8.33], [-5.0, -6.36, 8.27], [-6.99, -1.55, 9.45], [-6.99, -7.59, 9.52], [-4.99, -3.76, 10.43], [-4.99, -10.14, 10.7], [-6.99, -5.22, 11.54], [-6.99, -0.42, 11.78], [-4.99, -2.25, 12.6], [-6.99, -8.07, 13.56], [-4.99, -6.26, 14.34], [-4.99, -11.0, 14.55], [-6.99, -4.33, 15.44], [-6.99, -9.64, 15.72], [-4.99, -2.0, 16.44], [-4.99, -7.3, 16.72], [-6.99, -0.63, 17.61], [-6.99, -5.38, 17.82], [-4.99, -3.57, 18.6], [-6.99, -9.39, 19.55], [-4.99, -11.2, 20.33], [-4.99, -6.45, 20.55], [-6.99, -1.49, 21.44], [-6.99, -7.81, 21.72], [-4.99, -3.82, 22.44], [-4.99, -10.15, 22.72], [-6.99, -5.18, 23.61], [-6.99, -0.44, 23.82], [-4.99, -2.25, 24.6], [-6.93, -8.21, 25.24], [-4.91, -6.73, 26.18], [-4.87, -11.01, 26.52], [-6.87, -4.55, 27.22], [-6.4, -8.93, 27.65], [-4.37, -1.13, 28.42], [-5.92, -7.52, 30.92], [-10.35, -11.58, 30.67], [-7.09, -5.36, 29.72], [-5.03, -3.78, 30.27], [-10.98, -9.42, 7.45], [-8.99, -11.11, 8.33], [-8.99, -6.36, 8.27], [-2.99, -1.55, 9.45], [-3.0, -7.59, 9.52], [-8.99, -3.76, 10.43], [-8.98, -10.14, 10.7], [-3.0, -5.22, 11.54], [-3.0, -0.42, 11.78], [-1.0, -2.25, 12.6], [-2.99, -8.07, 13.56], [-8.98, -6.26, 14.34], [-8.98, -11.0, 14.55], [-2.99, -4.33, 15.44], [-10.98, -9.64, 15.72], [-1.0, -2.0, 16.44], [-8.98, -7.3, 16.72], [-2.99, -0.63, 17.61], [-2.99, -5.38, 17.82], [-8.98, -3.57, 18.6], [-10.98, -9.39, 19.55], [-8.98, -11.2, 20.33], [-8.98, -6.45, 20.55], [-2.99, -1.49, 21.44], [-2.99, -7.81, 21.72], [-8.98, -3.82, 22.44], [-8.98, -10.15, 22.72], [-2.99, -5.18, 23.61], [-2.99, -0.44, 23.82], [-1.0, -2.25, 24.6], [-2.87, -8.33, 25.41], [-8.84, -6.03, 26.2], [-8.81, -10.94, 26.63], [-2.82, -4.4, 27.19], [-10.77, -9.59, 27.68], [-1.44, -1.41, 28.08], [-8.82, -7.45, 28.55], [-2.6, 0.07, 29.95], [-3.13, -5.42, 29.49], [-9.73, -4.0, 31.23], [-9.96, -7.92, 46.47], [-5.98, -7.93, 45.98], [-7.96, -5.98, 43.67], [-7.97, -9.86, 43.67], [-9.98, -7.93, 43.82], [-9.96, -7.92, 41.03], [-5.97, -7.92, 41.03], [-7.97, -5.98, 38.34], [-7.97, -9.86, 38.34], [-9.96, -7.92, 38.34], [-10.05, -8.16, 35.5], [-5.97, -7.92, 35.78], [-7.98, -5.88, 33.37], [-8.73, -9.09, 31.59], [-10.25, -7.83, 33.01], [-1.98, -0.17, 46.47], [-5.98, -0.17, 45.98], [-3.97, -9.86, 43.67], [-7.97, -2.1, 43.67], [-1.99, -0.17, 43.82], [-1.98, -0.16, 41.03], [-5.97, -0.16, 41.03], [-3.97, -9.86, 38.34], [-7.97, -2.1, 38.34], [-1.98, -0.16, 38.34], [-6.0, -11.74, 35.61], [-5.97, -0.15, 35.77], [-4.44, -9.88, 32.59], [-7.65, -2.04, 32.74], [-1.65, -0.39, 33.18], [-5.97, -4.05, 46.47], [-1.99, -4.05, 45.98], [-3.97, -2.1, 43.67], [-3.98, -5.98, 43.67], [-5.98, -4.05, 43.82], [-5.97, -4.04, 41.03], [-1.98, -4.04, 41.03], [-3.97, -2.1, 38.34], [-3.97, -5.98, 38.34], [-5.97, -4.04, 38.34], [-5.77, -3.81, 35.71], [-1.99, -4.01, 35.86], [-3.71, -1.59, 32.55], [-4.06, -5.79, 32.96], [-6.23, -4.19, 33.37]], "largest_force_eV_per_A": 0.079}, "notes_on_the_results": {"warnings": ["The Fermi level has reached r²SCAN's own conduction band, whose carriers hold it back, so the barriers are less sure. The edges are read just behind the relaxed atoms.", "Ba₃SnO has few states at its Fermi level, which its faces, strain or doping can therefore move, and it's calculated without spin–orbit coupling.", "The joined cell has rearranged, moving an atom of Se in Sb₂Se₃ by 2.4 Å and an atom of Ba in Ba₃SnO by 1.8 Å, and another search could end elsewhere.", "The crystals have begun to react or mix, and the values include that. These atoms have lost at least half of their shortest bonds to their own crystal, and are bonded to the other: 2 Se of Sb₂Se₃ (from Sb to Ba) and 2 Ba of Ba₃SnO (from O to Se)."]}, "run_times": ["structure search with the learned potential PET-MAD and D3 (125 atoms): 281 s on 16 vCPUs (AMD EPYC).", "r²SCAN+rVV10 potentials and edges of a bulk crystal in our DFT code (20 atoms): 27 s on 16 vCPUs (AMD EPYC).", "HSE06 band edges of a bulk crystal in our DFT code (20 atoms): 43 s on 16 vCPUs (AMD EPYC).", "r²SCAN+rVV10 relaxation of a slab in our DFT code, 2 runs (80 to 125 atoms): 111 to 1,329 s each on 16 vCPUs (AMD EPYC).", "r²SCAN+rVV10 single point of a slab in our DFT code (125 atoms): 1,089 s on 60 vCPUs (Intel Xeon).", "r²SCAN+rVV10 single point of a slab in our DFT code (80 atoms): 279 s on 16 vCPUs (AMD EPYC).", "r²SCAN+rVV10 relaxation of a slab in our DFT code, 3 runs (45 to 125 atoms): 173 to 4,585 s each on 16 vCPUs (AMD EPYC).", "r²SCAN+rVV10 single point of a slab in our DFT code, 2 runs (45 atoms): 513 to 827 s each on 16 vCPUs (AMD EPYC).", "r²SCAN+rVV10 single point of a slab in our DFT code, with no result as it stopped with an error, 2 runs: 542 to 622 s each on 60 vCPUs (AMD EPYC)."]}